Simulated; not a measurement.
{"formula": "Ti2RhIr", "space_group": "Cmcm", "property": "Bader charges", "method": {"name": "r²SCAN, with Bader's analysis of the density", "program": "our DFT code", "known_error": "In our tests on over 100 crystals, our DFT code's and VASP's mean charges of an element differed by 0.01 e in the median, and by about 0.3 e at most, in perchlorates, where our DFT code's match a calculation with all the electrons."}, "notes": ["A Bader charge is not an oxidation state: in a salt it's usually smaller, and in an alloy it also counts how the atoms share the space.", "Our own script averages the atoms' charges, and gives any maximum of the density on a bond between two like atoms of a non-metal or metalloid to those atoms.", "Electrons between the atoms, as in an electride, count as an atom's unless the density has a maximum there.", "The values leave out spin–orbit coupling."], "values": {"mean_charges_e": {"Ti": 1.53, "Rh": -1.22, "Ir": -1.85}, "mean_basin_volumes_Å3": {"Ti": 9.3, "Rh": 19.2, "Ir": 23.2}}, "structure": {"cell": {"a": 3.034, "b": 18.934, "c": 4.246}, "sites": [["Ti", "4c", 0, 0.0594, 0.25], ["Ti", "4c", 0, 0.8024, 0.25], ["Rh", "4c", 0, 0.4436, 0.25], ["Ir", "4c", 0, 0.6681, 0.25]], "relaxed_in": "r²SCAN", "starting_structure": "a guess, made by putting other elements into another crystal's structure, and relaxing or resizing it with learned potentials"}, "ground_state": {"method": "r²SCAN", "program": "our DFT code", "energy_above_hull_meV_per_atom": 0, "magnetic_order": "none"}, "run_times": {"this_property": ["Our DFT code, r²SCAN single point with Bader charges (8 atoms, 720 k-points): 45 s on 4 vCPUs (Intel Xeon)."]}}